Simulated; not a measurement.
{"material": "Pm-3m CsPbCl₃(100) on F-43m ZnTe(110)", "family": "junctions of semiconductors and insulators", "design": {"substrate": "ZnTe", "film": "CsPbCl3", "fit": 1}, "method": "One abrupt interface between two stoichiometric slabs in vacuum, at 0 K, with the film strained to the substrate. Indices are on the axes of each space group's standard setting. Each crystal was relaxed beforehand in r²SCAN+rVV10 in VASP. The learned potential PET-MAD ranked its faces and endings, and with D3 chose the arrangement, and but for magnetic metals and some other magnets set the film's thinning and inner displacements and each slab's far face, which DFT holds as they are. r²SCAN+rVV10 in our DFT code (PAW, 480 eV, dipole correction) relaxed up to 6 Å on each side of the interface, and the same atoms of each slab alone, for up to three pairs of endings. The values are those of the pair with the highest work of separation less the cost of its two cuts, which is the potential's less what the bare slabs gain in DFT. Band edges are those of the unstrained bulk crystals in HSE06, plus any spin–orbit shift, lined up by the atoms' potentials in each slab's middle, and followed to the interface along any field there. The spin–orbit shifts of CsPbCl₃ are HSE06's own, on that build. They're how far the whole zone's edges move, against the mean potential, when the coupling is turned on. The spin–orbit shifts of ZnTe are from r²SCAN in VASP.", "check_against_measurements": {"summary": "The valence offsets were compared with published measurements on 103 pairs, whatever face was measured, and the conduction offsets on 40, many of them derived from measured gaps. They were 0.91 and 0.93 eV off (root mean square). Half of the valence offsets were within 0.38 eV, but 19 missed by over 1 eV, and the worst by 3.9 eV. Sorted afterwards, those with a face that is said to be made neutral by a partly filled plane, or with a warning of a field, did no better than predicting no change, and those with a gap of over 6 eV were about 1.2 eV off. The work and the dipole are unchecked. About a fifth of the library was added after this comparison: most of its magnets, ordered alloys and semimetals, every crystal of over 24 atoms, and those with Pr, Nd or a noble gas.", "properties": {"valence offset": {"bar": "missed, with a mean error in a change of 0.92 eV, against a bar of 0.35 and 1.76 for predicting no change", "least_change_taken_as_resolved": "0.95 eV"}, "conduction offset": {"bar": "missed, with a mean error in a change of 0.70 eV, against a bar of 0.35 and 1.42 for predicting no change", "least_change_taken_as_resolved": "0.95 eV"}}}, "known_limit": "Our DFT code often warns that a k-mesh, which is shifted off Γ, lacks the crystal's symmetry. For 107 bulk crystals with that warning, the HSE06 gaps were within 0.1 eV of VASP's. Its effect on the slabs is untested.", "warnings": ["Nothing tests how far the two crystals would react in time, or whether this interface could be grown. Other faces, endings or oxygen contents can give very different values."], "caution": "Some of these results are doubtful; see the notes after them.", "substrate": {"formula": "ZnTe", "space_group": "F-43m", "lattice_lengths_A": [6.085, 6.085, 6.085], "face": "(110)", "cells_in_the_ending": 1, "outer_planes_before_relaxing": "ZnTe, ZnTe at 2.2 Å", "on_the_relaxed_bare_face": "each element's outermost atom lies at a depth of 0.0 Å for Te and 0.7 Å for Zn", "hse06_gap_eV": 2.03, "r2scan_rvv10_gap_without_spin_orbit_coupling_eV": 1.83, "spin_orbit_coupling_included": true, "bare_ionisation_energy_eV": 5.37, "bare_electron_affinity_eV": 3.34}, "film": {"formula": "CsPbCl3", "space_group": "Pm-3m", "lattice_lengths_A": [5.625, 5.625, 5.625], "face": "(100)", "cells_in_the_ending": 1, "outer_planes_before_relaxing": "PbCl₂, CsCl at 2.8 Å", "on_the_relaxed_bare_face": "each element's outermost atom lies at a depth of 0.0 Å for Pb, 0.2 Å for Cl and 2.7 Å for Cs", "note": "The lattice lengths are the unstrained crystal's, and the bare levels the strained film's.", "hse06_gap_eV": 1.34, "r2scan_rvv10_gap_without_spin_orbit_coupling_eV": 2.31, "spin_orbit_coupling_included": true, "bare_ionisation_energy_eV": 4.92, "bare_electron_affinity_eV": 3.58}, "fit": "5 cells of CsPbCl₃(100) on 6 of ZnTe(110), with [02-1] along [001], in 157.1 Å² and 208 atoms; the film is strained by +2.6% and −3.2% in the plane and +0.3% along its normal", "values": {"valence_offset_eV": -0.42, "conduction_offset_eV": -1.11, "work_of_separation_J_per_m2": 0.31, "shortest_distance_across_A": 2.34, "interface_dipole_eV": -0.87, "alignment": "staggered (type II), with the lower conduction edge in CsPbCl₃ and the higher valence edge in ZnTe"}, "standard_errors": {}, "definitions": {"valence_offset_eV": "The film's valence edge less the substrate's.", "conduction_offset_eV": "The film's conduction edge less the substrate's.", "work_of_separation_J_per_m2": "The energy to part the interface into two relaxed slabs, with the film still strained.", "shortest_distance_across_A": "The shortest distance between an atom of the substrate and one of the film.", "interface_dipole_eV": "How far joining raises the film's levels against the substrate's, from where a common vacuum level puts them."}, "search": ["the learned potential PET-MAD, with D3's dispersion, relaxed 32 placings of 2 pairs of endings, and has a work of separation of 0.30 J/m² for this one", "ZnTe ends, before relaxing and in one cell of its face, in ZnTe, ZnTe at 2.2 Å", "CsPbCl₃ ends, before relaxing and in one cell of its face, in PbCl₂, CsCl at 2.8 Å"], "other_endings": ["in the same DFT with CsPbCl₃ ending in CsCl, PbCl₂ at 2.8 Å, which ranks 0.12 J/m² behind: valence offset −0.02 eV, conduction offset −0.72 eV, dipole −0.90 eV and work of separation 0.18 J/m², with a bare ionisation energy of 4.49 eV for CsPbCl₃ and Cl–Zn nearest across (its joined cell's furthest atom, of Cl, moved 1.12 Å; less sure, for a field in a slab and a rearranged bare slab)"], "bonding": "shortest distance across 2.34 Å (Cl–Zn, the film's atom first); contacts within 1.17 times their covalent radii and 0.7 Å of both atoms' shortest: Cl–Zn 1.9 per nm² at 2.34–2.40 Å, Pb–Te 1.9 per nm² at 3.11–3.26 Å", "structure": {"cell_A": [[0.0, 12.171, 0.0], [-12.909, 0.0, 0.0], [0.0, 0.0, 53.76]], "symbols": "Zn Te Zn Te Zn Te Zn Te Zn Te Zn Te Zn Te Zn Te Zn Te Zn Te Zn Te Zn Te Zn Te Zn Te Zn Te Zn Te Zn Te Zn Te Zn Te Zn Te Zn Te Zn Te Zn Te Zn Te Zn Te Zn Te Zn Te Zn Te Zn Te Zn Te Zn Te Zn Te Zn Te Zn Te Zn Te Zn Te Zn Te Zn Te Zn Te Zn Te Zn Te Zn Te Zn Te Zn Te Zn Te Zn Te Zn Te Zn Te Zn Te Zn Te Zn Te Zn Te Zn Te Zn Te Cs Cl Pb Cl Cl Cs Cl Pb Cl Cl Cs Cl Pb Cl Cl Cs Cl Pb Cl Cl Cs Cl Pb Cl Cl Cs Cl Pb Cl Cl Cs Cl Pb Cl Cl Cs Cl Pb Cl Cl Cs Cl Pb Cl Cl Cs Cl Pb Cl Cl Cs Cl Pb Cl Cl Cs Cl Pb Cl Cl Cs Cl Pb Cl Cl Cs Cl Pb Cl Cl Cs Cl Pb Cl Cl Cs Cl Pb Cl Cl Cs Cl Pb Cl Cl Cs Cl Pb Cl Cl Cs Cl Pb Cl Cl Cs Cl Pb Cl Cl", "substrate_atoms": 108, "positions_from_the_learned_potential_A": [[-8.61, 11.7, 7.61], [-6.46, 4.4, 6.88], [-6.46, 3.06, 9.14], [-8.61, 1.53, 9.25], [-8.61, 6.07, 11.4], [-6.45, 4.55, 11.35], [-6.45, 3.04, 13.52], [-8.61, 1.52, 13.52], [-8.61, 0.0, 15.67], [-6.45, 4.56, 15.67], [-6.45, 3.04, 17.82], [-8.61, 1.52, 17.82], [-8.61, 12.17, 19.96], [-6.46, 4.56, 19.98], [-6.46, 3.07, 22.17], [-8.6, 1.52, 22.13], [-8.66, 11.69, 23.78], [-6.47, 4.59, 24.34], [-8.61, 5.62, 7.61], [-6.46, 10.49, 6.88], [-6.46, 9.14, 9.14], [-8.61, 7.61, 9.25], [-8.61, 12.16, 11.4], [-6.45, 10.63, 11.35], [-6.45, 9.13, 13.52], [-8.61, 7.61, 13.52], [-8.61, 6.09, 15.67], [-6.45, 10.65, 15.67], [-6.45, 9.13, 17.82], [-8.61, 7.61, 17.82], [-8.6, 6.1, 19.98], [-6.46, 10.65, 19.97], [-6.48, 9.12, 22.11], [-8.61, 7.59, 22.15], [-8.71, 6.05, 24.28], [-6.39, 10.59, 24.28], [-4.31, 11.7, 7.61], [-2.15, 4.4, 6.88], [-2.15, 3.06, 9.14], [-4.31, 1.53, 9.25], [-4.3, 6.07, 11.4], [-2.15, 4.55, 11.35], [-2.15, 3.04, 13.52], [-4.3, 1.52, 13.52], [-4.3, 0.0, 15.67], [-2.15, 4.56, 15.67], [-2.15, 3.04, 17.82], [-4.3, 1.52, 17.82], [-4.3, 12.17, 19.97], [-2.14, 4.55, 19.98], [-2.14, 3.03, 22.17], [-4.32, 1.56, 22.09], [-4.26, 12.15, 24.15], [-2.18, 4.42, 24.44], [-4.31, 5.62, 7.61], [-2.15, 10.49, 6.88], [-2.15, 9.14, 9.14], [-4.31, 7.61, 9.25], [-4.3, 12.16, 11.4], [-2.15, 10.63, 11.35], [-2.15, 9.13, 13.52], [-4.3, 7.61, 13.52], [-4.3, 6.09, 15.67], [-2.15, 10.65, 15.67], [-2.15, 9.13, 17.82], [-4.3, 7.61, 17.82], [-4.3, 6.05, 19.92], [-2.14, 10.66, 19.96], [-2.1, 9.1, 22.07], [-4.28, 7.66, 22.02], [-4.25, 5.71, 23.65], [-2.13, 10.63, 24.19], [-0.01, 11.7, 7.61], [-10.76, 4.4, 6.88], [-10.76, 3.06, 9.14], [-0.0, 1.53, 9.25], [-12.91, 6.07, 11.4], [-10.76, 4.55, 11.35], [-10.76, 3.04, 13.52], [0.0, 1.52, 13.52], [0.0, 0.0, 15.67], [-10.76, 4.56, 15.67], [-10.76, 3.04, 17.82], [0.0, 1.52, 17.82], [-12.89, 0.02, 19.98], [-10.74, 4.57, 19.96], [-10.76, 3.04, 22.1], [-12.9, 1.52, 22.14], [-12.8, 12.06, 24.2], [-10.72, 4.35, 24.38], [-0.01, 5.62, 7.61], [-10.76, 10.49, 6.88], [-10.76, 9.14, 9.14], [-0.0, 7.61, 9.25], [-12.91, 12.16, 11.4], [-10.76, 10.63, 11.35], [-10.76, 9.13, 13.52], [0.0, 7.61, 13.52], [0.0, 6.09, 15.67], [-10.76, 10.65, 15.67], [-10.76, 9.13, 17.82], [0.0, 7.61, 17.82], [-12.9, 6.07, 19.94], [-10.76, 10.64, 19.99], [-10.72, 9.18, 22.19], [-12.86, 7.59, 22.11], [-12.9, 5.58, 23.73], [-10.77, 10.45, 24.46], [-0.67, 2.89, 46.34], [-9.73, 1.68, 46.88], [-9.72, 1.68, 44.1], [-11.02, 4.11, 43.95], [-12.29, 0.46, 43.97], [-0.67, 2.89, 41.17], [-9.71, 1.68, 41.17], [-9.71, 1.68, 38.35], [-11.0, 4.11, 38.35], [-12.29, 0.46, 38.35], [-0.67, 2.89, 35.53], [-9.71, 1.68, 35.53], [-9.71, 1.68, 32.71], [-11.0, 4.11, 32.71], [-12.29, 0.46, 32.71], [-0.64, 2.93, 30.25], [-10.07, 1.43, 29.79], [-9.88, 1.91, 27.07], [-11.08, 4.15, 28.13], [-12.76, 1.01, 26.33], [-8.42, 5.33, 46.34], [-4.57, 4.11, 46.88], [-4.55, 4.12, 44.1], [-5.86, 6.54, 43.95], [-7.13, 2.89, 43.97], [-8.42, 5.33, 41.17], [-4.55, 4.11, 41.17], [-4.55, 4.11, 38.35], [-5.84, 6.55, 38.35], [-7.13, 2.89, 38.35], [-8.42, 5.33, 35.53], [-4.55, 4.11, 35.53], [-4.55, 4.11, 32.71], [-5.84, 6.55, 32.71], [-7.13, 2.89, 32.71], [-8.39, 5.5, 30.01], [-4.39, 3.58, 29.87], [-4.84, 4.03, 27.09], [-5.61, 6.55, 27.83], [-7.37, 3.01, 27.8], [-11.0, 10.2, 46.34], [-7.15, 8.98, 46.88], [-7.13, 8.98, 44.1], [-8.44, 11.41, 43.95], [-9.71, 7.76, 43.97], [-11.0, 10.2, 41.17], [-7.13, 8.98, 41.17], [-7.13, 8.98, 38.35], [-8.42, 11.41, 38.35], [-9.71, 7.76, 38.35], [-11.0, 10.2, 35.53], [-7.13, 8.98, 35.53], [-7.13, 8.98, 32.71], [-8.42, 11.41, 32.71], [-9.71, 7.76, 32.71], [-10.99, 10.3, 30.05], [-7.61, 8.93, 29.9], [-7.0, 9.11, 27.1], [-8.5, 11.46, 27.52], [-9.07, 7.21, 26.27], [-5.84, 0.46, 46.34], [-1.99, 11.41, 46.88], [-1.97, 11.42, 44.1], [-3.28, 1.67, 43.95], [-4.55, 10.2, 43.97], [-5.84, 0.46, 41.17], [-1.96, 11.41, 41.17], [-1.96, 11.41, 38.35], [-3.26, 1.68, 38.35], [-4.55, 10.2, 38.35], [-5.84, 0.46, 35.53], [-1.96, 11.41, 35.53], [-1.96, 11.41, 32.71], [-3.26, 1.68, 32.71], [-4.55, 10.2, 32.71], [-6.2, 0.47, 30.0], [-1.54, 11.81, 29.94], [-2.17, 11.34, 27.22], [-4.21, 1.17, 26.17], [-4.54, 10.19, 28.12], [-3.26, 7.76, 46.34], [-12.31, 6.54, 46.88], [-12.3, 6.55, 44.1], [-0.69, 8.98, 43.95], [-1.97, 5.33, 43.97], [-3.26, 7.76, 41.17], [-12.29, 6.55, 41.17], [-12.29, 6.55, 38.35], [-0.67, 8.98, 38.35], [-1.96, 5.33, 38.35], [-3.26, 7.76, 35.53], [-12.29, 6.55, 35.53], [-12.29, 6.55, 32.71], [-0.67, 8.98, 32.71], [-1.96, 5.33, 32.71], [-3.17, 7.75, 30.13], [-11.76, 6.95, 29.83], [-12.44, 6.48, 27.26], [-0.69, 9.05, 27.74], [-1.77, 5.37, 28.08]], "relaxed_positions_A": [[-8.61, 11.7, 7.61], [-6.46, 4.4, 6.88], [-6.46, 3.06, 9.14], [-8.61, 1.53, 9.25], [-8.61, 6.07, 11.4], [-6.45, 4.55, 11.35], [-6.45, 3.04, 13.52], [-8.61, 1.52, 13.52], [-8.61, 0.0, 15.67], [-6.45, 4.56, 15.67], [-6.45, 3.04, 17.82], [-8.61, 1.52, 17.82], [-8.61, 12.17, 19.97], [-6.47, 4.56, 19.98], [-6.46, 3.08, 22.19], [-8.6, 1.52, 22.14], [-8.65, 11.69, 23.8], [-6.48, 4.58, 24.36], [-8.61, 5.62, 7.61], [-6.46, 10.49, 6.88], [-6.46, 9.14, 9.14], [-8.61, 7.61, 9.25], [-8.61, 12.16, 11.4], [-6.45, 10.63, 11.35], [-6.45, 9.13, 13.52], [-8.61, 7.61, 13.52], [-8.61, 6.09, 15.67], [-6.45, 10.65, 15.67], [-6.45, 9.13, 17.82], [-8.61, 7.61, 17.82], [-8.6, 6.1, 19.99], [-6.46, 10.65, 19.97], [-6.48, 9.13, 22.13], [-8.62, 7.59, 22.16], [-8.72, 6.04, 24.28], [-6.38, 10.59, 24.29], [-4.31, 11.7, 7.61], [-2.15, 4.4, 6.88], [-2.15, 3.06, 9.14], [-4.31, 1.53, 9.25], [-4.3, 6.07, 11.4], [-2.15, 4.55, 11.35], [-2.15, 3.04, 13.52], [-4.3, 1.52, 13.52], [-4.3, 0.0, 15.67], [-2.15, 4.56, 15.67], [-2.15, 3.04, 17.82], [-4.3, 1.52, 17.82], [-4.31, 12.17, 19.97], [-2.14, 4.55, 19.99], [-2.14, 3.04, 22.18], [-4.31, 1.56, 22.09], [-4.24, 12.14, 24.15], [-2.18, 4.42, 24.45], [-4.31, 5.62, 7.61], [-2.15, 10.49, 6.88], [-2.15, 9.14, 9.14], [-4.31, 7.61, 9.25], [-4.3, 12.16, 11.4], [-2.15, 10.63, 11.35], [-2.15, 9.13, 13.52], [-4.3, 7.61, 13.52], [-4.3, 6.09, 15.67], [-2.15, 10.65, 15.67], [-2.15, 9.13, 17.82], [-4.3, 7.61, 17.82], [-4.3, 6.05, 19.93], [-2.14, 10.66, 19.95], [-2.1, 9.11, 22.07], [-4.29, 7.65, 22.02], [-4.26, 5.71, 23.67], [-2.12, 10.6, 24.21], [-0.01, 11.7, 7.61], [-10.76, 4.4, 6.88], [-10.76, 3.06, 9.14], [-0.0, 1.53, 9.25], [-12.91, 6.07, 11.4], [-10.76, 4.55, 11.35], [-10.76, 3.04, 13.52], [0.0, 1.52, 13.52], [0.0, 0.0, 15.67], [-10.76, 4.56, 15.67], [-10.76, 3.04, 17.82], [0.0, 1.52, 17.82], [-12.89, 0.02, 19.99], [-10.74, 4.56, 19.97], [-10.77, 3.05, 22.12], [-12.9, 1.51, 22.15], [-12.81, 12.05, 24.22], [-10.74, 4.35, 24.39], [-0.01, 5.62, 7.61], [-10.76, 10.49, 6.88], [-10.76, 9.14, 9.14], [-0.0, 7.61, 9.25], [-12.91, 12.16, 11.4], [-10.76, 10.63, 11.35], [-10.76, 9.13, 13.52], [0.0, 7.61, 13.52], [0.0, 6.09, 15.67], [-10.76, 10.65, 15.67], [-10.76, 9.13, 17.82], [0.0, 7.61, 17.82], [-12.9, 6.07, 19.94], [-10.76, 10.64, 19.99], [-10.72, 9.19, 22.21], [-12.86, 7.59, 22.11], [-12.91, 5.58, 23.72], [-10.76, 10.45, 24.49], [-0.68, 2.9, 46.31], [-9.74, 1.69, 46.85], [-9.72, 1.69, 44.07], [-11.03, 4.12, 43.92], [-12.3, 0.47, 43.94], [-0.68, 2.9, 41.14], [-9.71, 1.69, 41.14], [-9.71, 1.69, 38.32], [-11.01, 4.12, 38.32], [-12.3, 0.47, 38.32], [-0.68, 2.9, 35.5], [-9.71, 1.69, 35.5], [-9.71, 1.69, 32.68], [-11.01, 4.12, 32.68], [-12.3, 0.47, 32.68], [-0.65, 2.93, 30.25], [-10.06, 1.43, 29.78], [-9.86, 1.91, 27.08], [-11.08, 4.15, 28.12], [-12.75, 1.02, 26.32], [-8.42, 5.34, 46.31], [-4.57, 4.12, 46.85], [-4.56, 4.13, 44.07], [-5.86, 6.55, 43.92], [-7.13, 2.9, 43.94], [-8.42, 5.34, 41.14], [-4.55, 4.12, 41.14], [-4.55, 4.12, 38.32], [-5.84, 6.56, 38.32], [-7.13, 2.9, 38.32], [-8.42, 5.34, 35.5], [-4.55, 4.12, 35.5], [-4.55, 4.12, 32.68], [-5.84, 6.56, 32.68], [-7.13, 2.9, 32.68], [-8.39, 5.5, 30.01], [-4.4, 3.58, 29.86], [-4.82, 4.04, 27.1], [-5.6, 6.54, 27.82], [-7.36, 3.01, 27.81], [-11.01, 10.21, 46.31], [-7.15, 8.99, 46.85], [-7.14, 8.99, 44.07], [-8.44, 11.42, 43.92], [-9.72, 7.77, 43.94], [-11.01, 10.21, 41.14], [-7.13, 8.99, 41.14], [-7.13, 8.99, 38.32], [-8.42, 11.42, 38.32], [-9.71, 7.77, 38.32], [-11.01, 10.21, 35.5], [-7.13, 8.99, 35.5], [-7.13, 8.99, 32.68], [-8.42, 11.42, 32.68], [-9.71, 7.77, 32.68], [-11.0, 10.29, 30.03], [-7.62, 8.94, 29.88], [-7.0, 9.1, 27.11], [-8.48, 11.47, 27.49], [-9.09, 7.18, 26.29], [-5.84, 0.47, 46.31], [-1.99, 11.42, 46.85], [-1.98, 11.43, 44.07], [-3.28, 1.68, 43.92], [-4.55, 10.21, 43.94], [-5.84, 0.47, 41.14], [-1.97, 11.42, 41.14], [-1.97, 11.42, 38.32], [-3.26, 1.69, 38.32], [-4.55, 10.21, 38.32], [-5.84, 0.47, 35.5], [-1.97, 11.42, 35.5], [-1.97, 11.42, 32.68], [-3.26, 1.69, 32.68], [-4.55, 10.21, 32.68], [-6.2, 0.46, 29.99], [-1.55, 11.81, 29.93], [-2.16, 11.35, 27.23], [-4.22, 1.17, 26.17], [-4.54, 10.18, 28.12], [-3.26, 7.77, 46.31], [-12.32, 6.55, 46.85], [-12.3, 6.56, 44.07], [-0.7, 8.99, 43.92], [-1.97, 5.34, 43.94], [-3.26, 7.77, 41.14], [-12.3, 6.56, 41.14], [-12.3, 6.56, 38.32], [-0.68, 8.99, 38.32], [-1.97, 5.34, 38.32], [-3.26, 7.77, 35.5], [-12.3, 6.56, 35.5], [-12.3, 6.56, 32.68], [-0.68, 8.99, 32.68], [-1.97, 5.34, 32.68], [-3.18, 7.75, 30.13], [-11.77, 6.94, 29.82], [-12.44, 6.47, 27.25], [-0.69, 9.05, 27.75], [-1.78, 5.37, 28.08]], "largest_force_eV_per_A": 0.018}, "notes_on_the_results": {"warnings": ["The slab of CsPbCl₃ carries a field, by which its levels are put 0.14 eV higher at the interface than in its middle. The values are less sure for that.", "The joined cell has rearranged, moving an atom of Cl in CsPbCl₃ by 1.4 Å, and another search could end elsewhere.", "The comparison with measurements had no search of the whole zone, and took every spin–orbit shift from r²SCAN, so it doesn't test how the edges of CsPbCl₃ are found here."]}, "run_times": ["structure search with the learned potential PET-MAD and D3 (208 atoms): 324 s on 16 vCPUs (AMD EPYC).", "r²SCAN+rVV10 potentials and edges of a bulk crystal in our DFT code, 2 runs (2 to 5 atoms): 4 to 5 s each on 16 vCPUs (AMD EPYC).", "HSE06 band edges of a bulk crystal in our DFT code, 2 runs (2 to 5 atoms): 9 to 26 s each on 16 vCPUs (AMD EPYC, Intel Xeon).", "r²SCAN+rVV10 relaxation of a slab in our DFT code, 5 runs (100 to 208 atoms): 168 to 2,119 s each on 16 vCPUs (Intel Xeon).", "r²SCAN+rVV10 single point of a slab in our DFT code, 5 runs (100 to 208 atoms): 73 to 437 s each on 16 vCPUs (AMD EPYC, Intel Xeon).", "HSE06 band edges of ZnTe, at listed points and over the zone, in our DFT code (2 atoms): 11 s on 16 vCPUs (Intel Xeon).", "HSE06 band edges of CsPbCl₃, at listed points and over the zone, in our DFT code (5 atoms): 10 s on 16 vCPUs (AMD EPYC).", "HSE06 band edges of CsPbCl₃ over the zone, without and with spin–orbit coupling, each started from r²SCAN, in our DFT code (5 atoms): 109 s on 16 vCPUs (Intel Xeon)."]}